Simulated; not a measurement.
{"formula": "CmTaO4", "space_group": "P2/c", "property": "magnetic ordering temperature, exchange couplings and magnons", "method": {"name": "r²SCAN fit to collinear orders' energies, with a classical Monte Carlo", "program": "The DFT code and UppASD 6.0.2", "known_error": "Our tests had too few crystals with such spins to give its error."}, "notes": ["These values belong to the calculated collinear order, which may well not be the real one, and another order would have others.", "The couplings are from the energies of collinear orders, with the relaxed crystal held. 17 runs were made, in cells of up to 24 atoms. The k-meshes have 30 to 60 points.", "The Curie–Weiss temperature is much rougher than an ordering temperature, and can have the wrong sign where couplings compete.", "With the same couplings, quantum spins S would have mean-field and Curie–Weiss temperatures (S + 1)/S times as large as these classical ones.", "The remaining notes are on the crystal's structure and ground state.", "Nearly all the compounds of Cm from which the hull is built are copies of like elements' compounds, so a missing competing phase is likelier than usual.", "In a wide-gap oxide of Ti, V, Nb, Ta, Mo or W, the gap in r²SCAN is typically 0 to 15% below the measured edge of absorption, by our tests.", "With spin–orbit coupling a gap in r²SCAN is usually too narrow, so it needn't be nearer the real one than the gap without.", "r²SCAN can choose the wrong magnetic order, or give one to a crystal that really has none."], "caution": "Some of these results are doubtful; see the notes after them.", "values": {"neel_temperature_K": null}, "structure": {"cell": {"a": 5.229, "b": 5.59, "c": 5.41, "beta": 96.72}, "sites": [["Cm", "2e", 0, 0.2341, 0.25], ["Ta", "2f", 0.5, 0.6875, 0.25], ["O", "4g", 0.2557, 0.0927, 0.6097], ["O", "4g", 0.2751, 0.4367, 0.993]], "relaxed_in": "r²SCAN", "starting_structure": "a guess, made by putting other elements into another crystal's structure, with its cell estimated from like compounds, by learned potentials and a fit to DFT's volumes"}, "ground_state": {"method": "r²SCAN", "program": "dft", "energy_above_hull_meV_per_atom": 0, "magnetic_order": "antiferromagnetic"}, "notes_on_the_results": {"notes": ["Because of the f moments of Cm, none of the figures below is given as a value.", "They are fitted to E = −Σ J e·e over pairs of unit vectors, so a positive J favours parallel spins. There are 7 couplings, out to 6.3 Å, which take in those of longer bonds. Of the couplings, 1 is too small to tell from none, and taken as none. The fit misses the energies by 0.02 meV per spin, where those energies span 9.7 meV per spin. The spins are Cm 7.0 μB, by the orders' net moments. Spin–orbit coupling is left out, and the functional describes the f moments of Cm badly, so what follows may be far from the truth.", "The chief couplings in meV, each with the first atom's number of such neighbours and how their spins lie: Cm–Cm −3.33 (2 at 3.76 Å, opposed), −1.41 (2 at 4.02 Å, opposed), −0.11 (2 at 5.23 Å, parallel), −0.15 (2 at 5.41 Å, parallel), −0.07 (2 at 5.59 Å, parallel), −0.02 (2 at 6.34 Å, opposed).", "All of one atom's couplings add up to: Cm +8.86 meV. In such a sum each counts as positive where it favours this order. In the model, parallel spins lie 9.5 meV per spin above this order, with the structure held.", "Cooled in UppASD, the model ends in another collinear order, 0.18 meV per spin below this order. That gain is 3.9% of the cooled state's energy. In that state the Cm–Cm pairs at 5.23 Å that are parallel in this order have a mean cosine of −1.00, and the Cm–Cm pairs at 6.34 Å that are opposed in this order have a mean cosine of +1.00.", "In a classical Monte Carlo (UppASD) the cooled state orders at 18 K, against 36 K in mean field. That state isn't the collinear order that was calculated. The Curie–Weiss temperature is −39 K for these classical spins."]}, "run_times": {"this_property": ["r²SCAN single point, 9 runs (spin-polarised): from 41 s (12 atoms, 60 k-points) to 99 s (24 atoms, 30 k-points) on 4 vCPUs (Intel Xeon), summing to 10 min.", "r²SCAN single point, 8 runs (24 atoms, spin-polarised): from 15 s (36 k-points) to 30 s (30 k-points) on 16 vCPUs, summing to 2.8 min.", "UppASD, classical Heisenberg Monte Carlo temperature scan with the model's ground state (2 spins and 12 couplings per cell, supercells of some thousands of spins): 24 s on 16 vCPUs (AMD EPYC).", "Together these used 92 vCPU-minutes."]}}